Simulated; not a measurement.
{"formula": "Fr3Cl2F", "space_group": "P-3m1", "property": "relaxed structure and formation energy", "method": {"name": "r²SCAN+rVV10", "program": "dft", "known_error": "On compounds with a large volume per atom in our tests, it missed measured formation enthalpies by 0.06 eV per atom and volumes by 1.7% on average."}, "notes": ["A learned potential took the relaxation's first steps, and DFT finished it. No distortion of lower symmetry was looked for, except any that an order of spins or orbitals brings, so the crystal may be unstable against one.", "The values with spin–orbit coupling rest on a further run, with no atom moved. All the others leave it out.", "The hull is built from a list of measured and predicted phases of these elements, in the same method. Most of those were relaxed by a learned potential and then loosely by DFT, which in a few left the potential's cell as it was.", "A label such as Fr1 counts that element's sites, in the structure's order.", "The formation energy is relative to bcc Fr (a calculated form, as the solid has never been made), Cl₂ molecules and F₂ molecules.", "Our list of phases has no other structure of this formula, so none was compared.", "Nearly all the compounds of Fr from which the hull is built are copies of like elements' compounds, so a missing competing phase is likelier than usual.", "Francium has no stable isotope, so this crystal is radioactive.", "The gap of a halide in r²SCAN+rVV10 is typically 25 to 35% too narrow, by our tests.", "With spin–orbit coupling a gap in r²SCAN+rVV10 is usually too narrow, so it needn't be nearer the real one than the gap without."], "structure": {"cell": {"a": 4.669, "c": 12.036}, "sites": [["Fr", "1a", 0, 0, 0], ["Fr", "2d", "1/3", "2/3", 0.3687], ["Cl", "2d", "1/3", "2/3", 0.8154], ["F", "1b", 0, 0, 0.5]], "relaxed_in": "r²SCAN+rVV10", "before_relaxation": {"source": "a guess, made by putting other elements into another crystal's structure, with its cell estimated from like compounds, by learned potentials and a fit to DFT's volumes", "space_group": "P-3m1", "cell": {"a": 4.791, "c": 11.978}, "sites": [["Fr", "1a", 0, 0, 0], ["Fr", "2d", "1/3", "2/3", 0.3668], ["Cl", "2d", "1/3", "2/3", 0.8163], ["F", "1b", 0, 0, 0.5]]}}, "values": {"formation_energy_eV_per_atom": -2.402, "energy_above_hull_meV_per_atom": 52, "band_gap_eV": 4.86, "gap_is_direct": false, "least_direct_gap_eV": 4.98, "density_g_per_cm3": 5.55, "volume_Å3_per_atom": 37.87, "magnetic_order": "none", "formation_energy_with_spin_orbit_eV_per_atom": -2.404, "band_gap_with_spin_orbit_eV": 4.71, "least_direct_gap_with_spin_orbit_eV": 4.89, "dimensions_of_bonding": 3, "is_polar": false, "nearest_neighbours_Å": {"Fr–F": 3.12, "Fr–Cl": 3.49}, "neighbours": {"Fr1": "6 Cl at 3.49 Å [FrCl₆ octahedron, angles 84 to 96°]", "Fr2": "3 F at 3.12 Å and 3 Cl at 3.49 Å [FrF₃Cl₃ octahedron, angles 84 to 97°]", "Cl": "6 Fr at 3.49 Å", "F": "6 Fr at 3.12 Å"}, "lowest_mixture_of_other_formulas": [{"formula": "FrCl", "space_group": "Pm-3m", "share_of_atoms": 0.667, "formation_energy_eV_per_atom": -2.266, "structure_is_by_analogy": true}, {"formula": "FrF", "space_group": "Fm-3m", "share_of_atoms": 0.333, "formation_energy_eV_per_atom": -2.829, "structure_is_by_analogy": true}], "energy_above_that_mixture_meV_per_atom": 52}, "notes_on_the_results": {"notes": ["The relaxed crystal is itself among the listed phases, one built by analogy with a form of Cs₃Cl₂F.", "No moments survive from a start with parallel spins.", "The band gap is indirect, from M to Γ. The least direct gap lies at Γ."]}, "run_times": {"relaxation_and_ground_state": ["The learned potential PET-MAD, first guess at the structure, which DFT may not use (6 atoms): 11 s on 4 vCPUs (Intel Xeon).", "r²SCAN+rVV10 single point, 2 runs (6 atoms): 30 s (36 k-points) and 41 s (50 k-points, spin-polarised) on 4 vCPUs (Intel Xeon).", "r²SCAN+rVV10 relaxation (6 atoms, 50 k-points, 7 steps): 1.8 min on 4 vCPUs (Intel Xeon).", "r²SCAN+rVV10 relaxation (6 atoms, 192 k-points, 2 steps): 15 s on 16 vCPUs (Intel Xeon).", "r²SCAN+rVV10 single point with band energies, 2 runs (6 atoms, 50 k-points): 29 s (bands at 16 k-points) and 31 s (bands at 51 k-points) on 4 vCPUs (Intel Xeon).", "r²SCAN+rVV10+SOC single point with band energies (6 atoms, 36 k-points, bands at 8 k-points): 86 s on 4 vCPUs (Intel Xeon).", "r²SCAN+rVV10+SOC single point with band energies (6 atoms, 36 k-points, with a search for the band edges over many further k-points): 2.3 min on 16 vCPUs (Intel Xeon).", "Together these used 63 vCPU-minutes."]}}